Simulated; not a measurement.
{"subject": "a clean grain boundary", "material": "TiSi2 (C54)", "boundary": "(120) twin boundary", "method": "Plane-wave PAW DFT in our DFT code, at 0 K, without vibrations or spin–orbit coupling. The cell is a periodic bicrystal of 192 atoms, with two equivalent boundaries about 13 Å apart. r²SCAN relaxed its atoms (to 0.01 eV/Å, from a shaken start in place of the program's test for saddles) and its third vector, with the other two held at r²SCAN's bulk lattice. The boundary's energy is the bicrystal's excess over the perfect crystal, on the same k-points in the plane. The work of separation is the energy to part one boundary into two faces in the same repeat, so it has no plastic work and no larger reconstruction. The faces are as the cut leaves them, and may keep part of the boundary. r²SCAN relaxed the faces on a coarser mesh, and their energy is on the bicrystal's. The values in PBEsol and RPBE are single points on r²SCAN's structures, scaled evenly to each method's own bulk volume. The bicrystal's mesh has 30 k-points, a Gaussian smearing of 0.15 eV is extrapolated to none, and the smooth cutoff's middle is 450 eV in r²SCAN, 450 eV in PBEsol and 450 eV in RPBE. The search for lower electronic states was on for these energies.", "search": "Potentials only proposed the structures. 5,561 trials, many with annealing, varied the grains' slide and the boundary's number of atoms, in repeats of up to 2 coincidence cells, at the crystal's own composition. Most ran on the learned potential NEP89, and the learned potential PET-MAD ranked the best. The first two searches, which were independent, did not end on the same energy. r²SCAN relaxed 4 candidates, and this is the lowest that ended soundly, or the simplest within 0.003 J/m² plus 0.7% of it. The cut is the weakest that the potential found among 140 flat and wavy ones, with the two weakest compared in r²SCAN.", "lab_check": "Our energies of conducting compounds' boundaries have no lab check, as we found no usable measurement.", "our_tests": "These are of samples from all our crystals. Of 62 boundaries searched again, about three times as long and from other seeds, 4 fell by 3 to 5% in energy and no other by over 1%. In 30, grains 1.7 times as thick changed the energy by 1.3% on average (at most 6.5%), and the excess volume by 0.03 Å (10% of its mean). Relaxing 13 again, with no symmetry and the program's own tolerances and test for saddles, left 12 within 0.5%, while one grain of the other transformed. On six, VASP's r²SCAN was within 3% of our DFT code's in the work of separation, and in the energy within 4%, or 0.003 J/m² for a twin of 0.02.", "doubts": ["Its work of separation is an upper bound, as a larger repeat or a further search may find a weaker cut.", "Some of these results are doubtful; see the notes after them."], "geometry": {"relation": "The upper grain is the lower one turned by 180° about the boundary's normal.", "disorientation_deg": 81, "lower_grain's_directions": {"x": "[001]", "y": "[2-10]"}, "r²SCAN_lattice_constants_A": [4.779, 8.228, 8.521], "space_group": "Fddd", "in_series": ["twins by 180° about the boundary's normal"]}, "boundary_energy_J_m2": {"r²SCAN": 1.211, "PBEsol": 1.31, "RPBE": 1.135}, "work_of_separation_J_m2": {"r²SCAN": 2.85, "PBEsol": 3.2, "RPBE": 2.42}, "agreement": "The methods agree on the sign of the boundary's energy, and span 14% of r²SCAN's value. The methods agree on the sign of the work of separation, and span 27% of r²SCAN's value.", "r²SCAN_form": {"about": "A bond joins unlike atoms within 3.47 Å, so any between like atoms go uncounted. An atom is disturbed if its nearest shells, of twelve or more atoms, lie, as a root mean square, over a tenth of the shortest bond from their places in either grain. A hole's radius is the distance from its middle to the nearest nucleus. Counts are for one boundary.", "excess_volume_A3_per_A2": 0.19, "repeat_in_coincidence_cells": 2, "repeat's_area_A2": 107.5, "the_boundary's_plane_is": "no mirror or glide plane", "disturbed_atoms_per_nm2": 40.0, "net_bonds_missing_per_nm2": 6.5, "bonds_cut_in_separation_per_nm2": 24.2, "shortest_distances_A": {"bicrystal": {"Si–Si": 2.32, "Si–Ti": 2.41, "Ti–Ti": 2.95}, "bulk": {"Si–Si": 2.52, "Si–Ti": 2.55, "Ti–Ti": 3.19}}, "roomiest_hole's_radius_A": {"bicrystal": 2.17, "bulk": 1.74}}, "r²SCAN_sites": {"about": "The 12 most disturbed of the boundary's unlike sites, and then the bulk's.", "columns": ["element", "height_over_the_boundary_A", "in_each_repeat", "bonds", "shortest_bond_A", "mean_bond_A", "voronoi_volume_A3", "bader_charge_e"], "rows": [["Si", 0.22, 1, 6, 2.41, 2.67, 13.8, -0.85], ["Si", -0.46, 1, 4, 2.51, 2.66, 14.3, -0.47], ["Ti", -0.2, 1, 9, 2.49, 2.67, 14.9, 1.23], ["Si", -1.16, 1, 3, 2.53, 2.55, 13.9, -0.54], ["Si", 0.08, 1, 5, 2.56, 2.67, 14.9, -0.77], ["Ti", 0.52, 1, 9, 2.48, 2.72, 15.3, 1.2], ["Si", 0.33, 1, 5, 2.5, 2.58, 13.2, -0.82], ["Si", -0.61, 1, 5, 2.51, 2.79, 15.1, -0.63], ["Si", -1.56, 1, 5, 2.54, 2.66, 14.3, -0.62], ["Ti", -1.14, 1, 9, 2.5, 2.66, 14.8, 1.26], ["Si", 0.9, 1, 5, 2.51, 2.67, 14.6, -0.74], ["Si", -1.05, 1, 4, 2.55, 2.62, 13.5, -0.62], ["Ti", "bulk", null, 10, 2.55, 2.67, 14.0, 1.25], ["Si", "bulk", null, 5, 2.55, 2.67, 13.9, -0.62]]}, "r²SCAN_other_forms": [{"repeat_in_coincidence_cells": 1, "boundary_energy_J_m2": 1.278, "excess_volume_A3_per_A2": 0.27}, {"repeat_in_coincidence_cells": 1, "boundary_energy_J_m2": 1.283, "excess_volume_A3_per_A2": 0.2}], "r²SCAN_structure": {"about": "The relaxed bicrystal, in Cartesian Å. One boundary lies at z = 12.66, and the other at about 0.", "cell": [[12.782, -6.306, 0.0], [4.261, 6.306, 0.0], [0.0, 0.0, 25.326]], "atoms": ["Si 8.49 3.64 0.08", "Si 11.92 -3.84 0.22", "Si 11.14 -0.36 0.33", "Ti 2.14 2.30 0.52", "Ti 10.71 2.21 0.54", "Si 13.05 0.95 0.55", "Si 8.55 -2.60 0.90", "Si 4.48 3.64 0.90", "Si 6.37 -1.33 0.95", "Ti 0.22 0.05 1.15", "Ti 8.70 -0.03 1.26", "Si 15.20 -1.48 1.33", "Si 6.57 1.34 1.70", "Si 10.87 -4.97 1.99", "Ti 10.84 -2.28 2.09", "Si 8.69 2.47 2.09", "Ti 6.64 4.03 2.11", "Si 13.14 -3.50 2.17", "Si 12.97 -0.82 2.45", "Si 2.37 0.45 2.45", "Si 4.43 -0.83 2.49", "Si 10.80 0.44 2.74", "Ti 4.47 1.81 2.93", "Ti 12.95 1.83 2.98", "Si 6.58 -3.07 3.08", "Si 2.42 3.22 3.29", "Si 4.53 4.54 3.44", "Si 8.71 -1.82 3.47", "Ti 6.58 -0.46 3.69", "Ti 15.13 -0.47 3.79", "Si 12.98 -5.37 3.93", "Si 8.69 0.87 4.02", "Si 6.57 2.24 4.28", "Si 10.84 -4.07 4.37", "Ti 8.72 3.60 4.46", "Ti 13.00 -2.68 4.53", "Si 6.62 4.99 4.69", "Si 10.86 -1.33 4.73", "Si 4.47 -0.01 5.04", "Si 12.98 -0.01 5.09", "Ti 2.33 1.37 5.25", "Ti 10.84 1.36 5.27", "Si 4.46 2.74 5.51", "Si 8.70 -3.56 5.54", "Si 6.57 -2.26 5.81", "Si 15.13 -2.24 5.87", "Ti 4.48 5.44 6.02", "Ti 8.72 -0.90 6.06", "Si 6.60 0.48 6.29", "Si 15.12 0.49 6.33", "Si 13.00 -4.49 6.60", "Si 8.72 1.79 6.61", "Ti 6.60 3.17 6.82", "Ti 10.86 -3.13 6.86", "Si 4.47 -1.77 7.07", "Si 13.00 -1.76 7.11", "Si 2.35 -0.45 7.34", "Si 10.86 -0.46 7.37", "Ti 4.47 0.94 7.59", "Ti 12.99 0.92 7.65", "Si 10.86 2.31 7.82", "Si 2.34 2.33 7.84", "Si 4.47 3.62 8.15", "Si 8.73 -2.71 8.19", "Ti 6.59 -1.35 8.40", "Ti 15.12 -1.33 8.47", "Si 0.19 0.05 8.57", "Si 8.73 0.00 8.62", "Si 6.62 1.32 8.93", "Si 10.86 -4.94 8.99", "Ti 8.75 2.68 9.20", "Ti 13.01 -3.57 9.22", "Si 10.87 -2.18 9.43", "Si 6.60 4.11 9.44", "Si 4.44 -0.86 9.62", "Si 12.99 -0.82 9.72", "Ti 2.31 0.54 9.84", "Ti 10.86 0.51 9.87", "Si 4.50 1.92 10.01", "Si 12.98 1.81 10.27", "Si 6.62 -3.18 10.56", "Si 2.30 3.10 10.69", "Ti 4.46 4.59 10.69", "Ti 8.76 -1.81 10.76", "Si 6.69 -0.44 10.94", "Si 12.84 -5.40 11.11", "Si 15.09 -0.42 11.19", "Si 8.78 0.77 11.28", "Si 8.72 3.74 11.50", "Ti 6.64 2.24 11.52", "Ti 10.82 -3.95 11.59", "Si 12.90 -2.41 11.61", "Si 10.76 -1.00 12.05", "Si 1.94 -0.20 12.21", "Ti 3.80 1.69 12.46", "Ti 13.03 0.06 12.58", "Si 8.55 -3.64 12.75", "Si 5.12 3.84 12.89", "Si 5.91 0.36 12.99", "Ti 14.90 -2.30 13.19", "Ti 6.34 -2.21 13.20", "Si 4.00 -0.95 13.21", "Si 8.49 2.60 13.57", "Si 12.57 -3.64 13.57", "Si 10.67 1.33 13.61", "Ti 16.83 -0.05 13.81", "Ti 8.34 0.03 13.93", "Si 1.85 1.48 13.99", "Si 10.48 -1.34 14.36", "Si 6.17 4.97 14.65", "Ti 6.20 2.28 14.76", "Si 8.36 -2.47 14.76", "Ti 10.40 -4.03 14.78", "Si 3.91 3.50 14.83", "Si 4.08 0.82 15.11", "Si 14.68 -0.45 15.12", "Si 12.61 0.83 15.15", "Si 6.24 -0.44 15.40", "Ti 12.58 -1.81 15.60", "Ti 4.09 -1.83 15.64", "Si 10.47 3.07 15.74", "Si 14.62 -3.22 15.96", "Si 12.52 -4.54 16.11", "Si 8.33 1.82 16.14", "Ti 10.46 0.46 16.35", "Ti 1.91 0.47 16.45", "Si 4.06 5.37 16.59", "Si 8.35 -0.87 16.68", "Si 10.47 -2.24 16.94", "Si 6.20 4.07 17.03", "Ti 8.32 -3.60 17.13", "Ti 4.05 2.68 17.20", "Si 10.42 -4.99 17.36", "Si 6.19 1.33 17.40", "Si 12.58 0.01 17.70", "Si 4.06 0.01 17.76", "Ti 14.71 -1.37 17.91", "Ti 6.20 -1.36 17.93", "Si 12.58 -2.74 18.17", "Si 8.34 3.56 18.20", "Si 10.47 2.26 18.47", "Si 1.92 2.24 18.53", "Ti 12.56 -5.44 18.68", "Ti 8.32 0.90 18.72", "Si 10.45 -0.48 18.95", "Si 1.92 -0.49 19.00", "Si 4.04 4.49 19.27", "Si 8.32 -1.79 19.27", "Ti 10.45 -3.17 19.48", "Ti 6.18 3.13 19.52", "Si 12.58 1.77 19.73", "Si 4.04 1.76 19.77", "Si 14.70 0.45 20.01", "Si 6.18 0.46 20.03", "Ti 12.58 -0.94 20.25", "Ti 4.05 -0.92 20.31", "Si 6.18 -2.31 20.49", "Si 14.71 -2.33 20.50", "Si 12.57 -3.62 20.81", "Si 8.31 2.71 20.86", "Ti 10.45 1.35 21.06", "Ti 1.92 1.33 21.13", "Si 16.85 -0.05 21.23", "Si 8.31 0.00 21.29", "Si 10.42 -1.32 21.60", "Si 6.18 4.94 21.65", "Ti 8.29 -2.68 21.86", "Ti 4.03 3.57 21.88", "Si 6.17 2.18 22.09", "Si 10.44 -4.11 22.10", "Si 12.60 0.86 22.28", "Si 4.06 0.82 22.38", "Ti 14.73 -0.54 22.50", "Ti 6.18 -0.51 22.54", "Si 12.54 -1.92 22.68", "Si 4.07 -1.81 22.94", "Si 10.43 3.18 23.22", "Si 14.74 -3.10 23.36", "Ti 12.59 -4.59 23.36", "Ti 8.29 1.81 23.43", "Si 10.35 0.44 23.60", "Si 4.20 5.40 23.77", "Si 1.95 0.42 23.86", "Si 8.27 -0.77 23.94", "Si 8.32 -3.74 24.16", "Ti 10.41 -2.24 24.18", "Ti 6.23 3.95 24.25", "Si 4.14 2.41 24.28", "Si 6.29 1.00 24.71", "Si 15.10 0.20 24.87", "Ti 13.24 -1.69 25.13", "Ti 4.02 -0.06 25.24"]}, "notes_on_the_results": {"doubts": ["Few or none of the search's random starts led straight to this form, so a lower one may well exist.", "In r²SCAN the cleaved cell is spin-polarised."]}, "run_times": ["search for the boundary's low forms, on the learned potential NEP89 (in LAMMPS) and the learned potential PET-MAD, 6 runs: 1,102 to 1,502 s each on 16 vCPUs (AMD EPYC, Intel Xeon).", "r²SCAN relaxation of the bulk, in our DFT code (6 atoms): 95 s on 16 vCPUs (AMD EPYC).", "r²SCAN relaxation of one form of the boundary, with single points of it and of the perfect crystal, in our DFT code (192 atoms): 480 s on 32 vCPUs (Intel Xeon).", "r²SCAN relaxation of one form of the boundary, with single points of it and of the perfect crystal, in our DFT code, 3 runs (96 atoms): 303 to 354 s each on 16 vCPUs (AMD EPYC).", "r²SCAN single points of the bicrystal and the perfect crystal, in our DFT code (192 atoms): 768 s on 32 vCPUs (AMD EPYC).", "search for the weakest cut, on the learned potential PET-MAD (192 atoms): 208 s on 16 vCPUs (AMD EPYC).", "r²SCAN relaxation and single point of the cleaved cell, in our DFT code, 2 runs (192 atoms): 1,975 to 3,561 s each on 32 vCPUs (AMD EPYC, Intel Xeon).", "PBEsol relaxation of the bulk, in our DFT code (6 atoms): 78 s on 16 vCPUs (AMD EPYC).", "PBEsol single points of the bicrystal and the perfect crystal, in our DFT code (192 atoms): 290 s on 32 vCPUs (AMD EPYC).", "PBEsol single point of the cleaved cell, in our DFT code (192 atoms): 422 s on 32 vCPUs (AMD EPYC).", "RPBE relaxation of the bulk, in our DFT code (6 atoms): 65 s on 16 vCPUs (AMD EPYC).", "RPBE single points of the bicrystal and the perfect crystal, in our DFT code (192 atoms): 367 s on 32 vCPUs (AMD EPYC).", "RPBE single point of the cleaved cell, in our DFT code (192 atoms): 607 s on 32 vCPUs (AMD EPYC).", "r²SCAN single points of the bicrystal and the perfect crystal, in our DFT code, 2 runs (96 atoms): 460 to 699 s each on 16 vCPUs (AMD EPYC, Intel Xeon)."]}